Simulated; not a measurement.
{"film": "amorphous In–Ga–Zn oxide (In:Ga:Zn = 1:1:4)", "defect": "one Cl in place of an O", "series": "Cl atoms in place of O in amorphous In–Ga–Zn oxide (In:Ga:Zn = 1:1:4), from site to site", "method": "Plane-wave PAW DFT in our DFT code, at the one k-point (¼, ¼, ¼) and at the film's own fixed lattice. r²SCAN found the structures, with the middle of a smooth cutoff at 330 eV in the searches and then at 540 eV. HSE06, DD-PBE0 and HISS are single points at those structures, at 510 eV. DD-PBE0 has 1/ε∞ = 0.272 of exact exchange, by the film's calculated ε∞, and HISS is a double range-separated hybrid. An even number of electrons was relaxed without spin, and then tested for a lower magnetic state in r²SCAN, but not in the hybrids. \"HSE06, relaxed\" is no single point, but has each structure converged again in HSE06. At each charge DFT relaxed starting structures about the site. Where a first round of those gave a form of the wanted sort, with an even number of electrons, a learned potential proposed more. The lowest form of that sort was taken, which needn't be the lowest in the cell. Where hops were searched, it then settled, step by step, into any lower minimum that it reaches with its charge kept, either over less than 0.2 eV or, if that minimum is no hop away, by a way no higher than its lowest hop. The film wasn't annealed about it. At +1 it's the ion Cl⁻ at the chosen O's site, or within 2.5 Å of it. At −1, r²SCAN searched for a form that traps two further electrons on metals, of which one lies within 4.2 Å of that site or of the ion. Where there is none, or the level (+1/−1) lies over the conduction edge, it's a shallow donor as far as this search shows, and any such trap is at most metastable. Its starts had the ion at or beside its site, so that form and level are for an ion that has had no time to diffuse away. Parting into a neutral vacancy and a distant ion is often lower, and is estimated apart, where both were calculated. That adds the vacancy's formation energy to that of the added ion that is its cell's lowest in r²SCAN, with no interaction or barrier. Charge 0 wasn't searched, since all three traps of one electron that we tested gave it to the band in a larger cell. A hop moves the defect by over 1.5 Å, or changes which anions are bonded to each other. It keeps its charge all the way, and in r²SCAN has a barrier back of at least 0.15 eV. Ways on which the charge leaves for a band weren't aimed at, and don't count. A move of under 2.5 Å counts only if the ion both loses a metal and gains one. Changing places with an O was hardly searched. A hop may only cross the void that it's in, and leaving that can take several times as much, so the lowest doesn't show how mobile it is. Its hops were aimed at places between the film's atoms. Most leave its own site vacant, though an O may move in. Those by way of a second vacancy, which may be far lower, weren't searched. A hop's barrier is r²SCAN's highest saddle over the start, with no zero-point energy or correction for images. Where it has several, those within 0.1 eV of that one were tested too, and some lower ones, as where its prefactor is large. Its rate adds the waiting time over any of them that lengthens the wait by a quarter or more in some method. An untested one may still be the slowest. A rate is along that one way, and counts no time in any minimum but the start. A hop's end may fall further. A single hop may be undone, so these aren't the activation energies of diffusion. Climbing-image nudged elastic bands (NEBs) ran towards the likeliest neighbouring minima. A saddle was sought at each hump, and any that converged was relaxed down both sides, until saddles, or NEBs with no hump, joined the two ends, or a few rounds had run. The lowest hops found are given, with each sort of end in turn. Rates are from harmonic transition-state theory with quantum modes and no thermal expansion, times Skodje and Truhlar's tunnelling factor for a parabolic barrier. A prefactor is one saddle's rate divided by exp(−barrier/kT), so it includes the zero-point energy, which the barrier leaves out. Every method's rate has r²SCAN's prefactor, in which any other mode within 15 cm⁻¹ of zero counts as 15. The modes are the whole cell's, at the lower cutoff. Structures and charges are r²SCAN's. A way that was still unjoined after a few rounds of NEBs was dropped, unless those put it under every joined hop, in which case more were run. In, Ga and Zn count as bonded to O, F or N within 2.65, 2.35 and 2.5 Å, and to Cl within 0.35 more. Two anions are bonded within 2.1 Å, or 2.3 with Cl. A metal's count of O leaves out an added O₂. Its bond to O is broken or made if it passes that length by 0.15 Å on both sides.", "film's_making": "The film is modelled by 6 cubic, periodic and stoichiometric cells of 156 atoms, with no surface and no hydrogen of their own. A learned potential cooled each from a melt, at 10 K/ps from 1,900 to 700 K, at no pressure. 2 more of this film's cells were dropped for beginning to crystallise. r²SCAN relaxed the cells to zero pressure, though a cube keeps a shear stress of about 1 GPa, and aged them: it put a vacancy (neutral, and +2) or a proton at each O, or a hydride beside each metal atom, relaxed, undid that and relaxed again, and kept any form that was over 0.04 eV lower with no O–O or metal–metal bond. A wider search can still find lower ones. A sputtered or ALD film isn't made so, and its structure may differ.", "known_errors": "At 14 sites of seven such defects in two compositions, r²SCAN's search was repeated with about twice the starts and paths. Two, of F and Cl in an O's place, found lower starts and hadn't ended. Of the others' 14 lowest barriers, eight stayed within 0.05 eV, and six fell, by 3 to 23%, so a lower hop is often missed. Converged again in cells four times as large, in r²SCAN at the lower cutoff, 13 barriers moved by 0.06 eV (root mean square; 4% of their mean), and one of them by about 20%. Another, which moves 26 atoms, didn't converge there. At the same structures, 94 r²SCAN barriers, none of them O₂'s, differed in VASP by 0.05 eV (root mean square; 4% of their mean), and the oxide ion's by 9%. Against the RPA at the same structures, 131 barriers of F, Cl, N₂ and the oxide ion differed by 8% in r²SCAN, 4% in HSE06, 5% in DD-PBE0 and 14% in HISS (root mean squares, over their mean of 1.3 eV). These defects' prefactors weren't tested, and nor was the harmonic approximation.", "lab_check": "We know of no measured barrier or rate that is surely this defect's, so these values are unchecked.", "cell": {"atoms": "In12 Ga12 Zn48 O84", "side_Å": 12.43, "film's_density_g/cm³": 5.7}, "site": "cell 2, site 110 (Zn4), an O that was chosen at random, apart from its cell's others", "charges": [{"charge": "+1", "start": {"it_is": "a chloride ion", "its_anions": [{"atom": "Cl", "its_metals_(and_how_many_O_each_has)": "Zn at 2.36 Å (4 O), Zn at 2.44 Å (3 O), Zn at 2.62 Å (4 O), Zn at 2.62 Å (3 O)", "Bader_charge_e": -0.67}]}, "search": "18 relaxations at neighbouring places, 14 NEBs and 4 saddles, some of which may be the same", "hops": "None with a converged saddle, and its charge and spin kept all the way, was found within about 3.5 eV, which doesn't show that there is none."}], "note_on_the_runs": "A run of rough relaxations has up to four, with the time of all and the steps of the longest.", "run_times": ["rough r²SCAN relaxations of a search, in our DFT code, 5 runs (156 atoms): 310 to 2,631 s each on 4 vCPUs (AMD EPYC, Intel Xeon).", "rough r²SCAN bands, with their saddles and descents, in our DFT code, 14 runs (156 atoms): 100 to 2,163 s each on 4 vCPUs (AMD EPYC, AMD EPYC 9755, Intel Xeon)."]}